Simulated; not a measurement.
{"formula": "Ba7Al(BO3)6", "space_group": "R-3", "property": "a calculation that gave no result", "of": {"calculation": "the phonons' Boltzmann equation", "settings": {"functional": "r2SCAN", "temperature": 300, "grain": 100}}, "method": {"name": "the phonons' Boltzmann equation, for the crystal as relaxed in r²SCAN", "program": "dft"}, "notes": ["The remaining notes are on the crystal's structure and ground state.", "Without a U, r²SCAN can turn an insulating oxide or halide with moments into a metal.", "r²SCAN can give a metal moments that are too large, or that the real one lacks, and can choose the wrong order."], "caution": "The crystal's structure or ground state is in some doubt; see the notes after the results.", "structure": {"cell": {"a": 13.037, "c": 9.512}, "sites": [["Ba", "3a", 0, 0, 0], ["Ba", "18f", 0.0424, 0.4725, 0.2984], ["Al", "3b", 0, 0, 0.5], ["B", "18f", 0.0587, 0.1884, 0.2575], ["O", "18f", 0.0087, 0.2535, 0.2116], ["O", "18f", 0.0351, 0.1396, 0.3917], ["O", "18f", 0.0382, 0.8637, 0.1727]], "relaxed_in": "r²SCAN", "starting_structure": "a guess, made by putting other elements into another crystal's structure, and relaxing or resizing it with learned potentials"}, "ground_state": {"method": "r²SCAN", "program": "dft", "energy_above_hull_meV_per_atom": 11, "magnetic_order": "ferromagnetic", "kind_of_order_is_decided_in_this_method": false}, "notes_on_the_results": {"notes": ["The conductivity isn't settled, since in 10 of the 24 pairs of displaced supercells the electrons settled with other magnetic moments than the crystal's at rest. The supercells have other k-points and another smearing than the ground state, which can change a metal's moments too.", "The remaining notes are on the crystal's structure and ground state.", "The magnetic order is undecided, since the lowest states are too close to rank with confidence.", "The ground state's Fermi level lies less than 0.1 eV below a gap of about 5.1 eV, with 1 hole between them for every 32 atoms. A functional without exact exchange, or a high symmetry, can spread out a carrier that the real crystal traps."]}, "run_times": {"this_calculation": ["Drawing of randomly displaced supercells: 2 s on 4 vCPUs (AMD EPYC).", "r²SCAN single point, 52 runs (spin-polarised): from 67 s (96 atoms, 12 k-points) to 7.7 min (160 atoms, 36 k-points) on 16 vCPUs, summing to 2.3 h.", "Together these used 37 vCPU-hours."]}}